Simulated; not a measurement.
{"property": "nucleation of a metal on a surface: a small cluster, flat against heaped", "metal": "Mo", "atoms": 6, "substrate": "monolayer MoS₂", "series": ["Mo clusters on monolayer MoS₂, by the number of atoms", "Clusters of 6 atoms on monolayer MoS₂, by the metal", "Clusters of 6 Mo atoms, by the substrate"], "slab": "It's one free-standing layer. Its cell has 48 atoms.", "method": "Plane-wave PAW DFT, with a dipole correction, a 2×2 k-mesh and 0.03 eV of Gaussian smearing, from which the energies are extrapolated to none. r²SCAN+rVV10 (cutoff 450 eV) chose the structures. PBEsol (420 eV) and rev-vdW-DF2 (420 eV) relaxed those again wherever they give a value, with no wider search. Each of these has its own lattice constant. HSE06+D3(BJ) (420 eV) gives single points on r²SCAN+rVV10's structures. In the DFT code each final energy had a search for lower electronic states with collinear spins, which doesn't try every magnetic order. There is no spin–orbit, zero-point or thermal term, and no vibrations were calculated. The free atom is in each method's lowest state, which needn't be the real atom's.", "search": "The learned potentials PET-MAD-S v1.6.0 and PET-OMat-S v1.0.0 (with D3) and a third one relaxed 530 random, grown and altered starts, and any that split or came within 4.3 Å of its periodic image was dropped. r²SCAN+rVV10 at 450 eV on a 1×1 k-mesh shifted off Γ began to relax 24 of their low structures, and went on with 7, of which 2 had the full settings. A potential also chose some of the relaxations' steps, but every structure here ends on DFT's own forces (at most 0.06 eV/Å, or 0.08 in the other relaxed methods).", "definitions": "A cluster is heaped if an atom sits on top of others, or stands over 1.2 Å above one and clearly further from the slab, so an upright one counts. Any other is called flat, and can be tilted, puckered or even three-dimensional. Either may be a saddle. One under which a bond of the slab has parted counts apart, as reacted. Reactions, alloying and defects weren't searched for. But for their difference, the energies are of the lower of flat and heaped, and a positive binding is a gain.", "known_errors": "This method missed our own marks against measurements. In r²SCAN+rVV10, dimers' binding on metals had a median error of 47% (0.09 eV; always guessing the measured median gives 34%), too strong in 6 of 14, with the right sign in 10 of 11 changes over 0.1 eV. Lone atoms' binding, nearly all on metals, had a median error of 26% (0.53 eV; always guessing the measured median gives 15%), too strong in 21 of 26, with the right sign in 48 of 62 changes over 0.1 eV. Whether the flat cluster of six is the lower gave the observed wetting in 50 of 59 pairs, and wrongly said 'wets' in 9 and 'does not wet' in 0, while guessing that metals alone are wetted gets 50. No nitride, silica or passivated face was among these. A search of twice the effort from another seed, on 25 random pairs of this sort, ended over 0.1 eV lower for 8 of 129 structures and as much higher for 1 (by at most 1.2 eV, or 11% of that one's binding against free atoms). It found 6 forms that the first hadn't, and missed 3. With a denser mesh (and a metal one layer thicker) or a wider sheet, the binding per atom of 12 clusters of four against free atoms moved by at most 0.09 eV (2%). Heaped less flat moved by at most 0.11 eV (10% of its mean size), but for one case whose new search missed the lowest heap, by 2.0 eV.", "doubts": ["Some of these results are doubtful; see the notes after them."], "energies_eV": {"heaped less flat, for the whole cluster (positive if flat is lower)": {"r²SCAN+rVV10": -2.48, "PBEsol": -2.82, "rev-vdW-DF2": -2.29, "HSE06+D3(BJ)": -1.86}, "binding per atom, against lone adatoms": {"r²SCAN+rVV10": 2.28, "HSE06+D3(BJ)": 1.9}, "binding of the last atom, against a lone adatom": {"r²SCAN+rVV10": 3.5}, "energy per atom over the bulk metal": {"r²SCAN+rVV10": 2.55, "PBEsol": 2.47, "rev-vdW-DF2": 2.42}, "binding per atom, against free atoms": {"r²SCAN+rVV10": 3.44, "PBEsol": 4.65, "rev-vdW-DF2": 4.34, "HSE06+D3(BJ)": 3.37}, "binding against two clusters, of 4 and 2 atoms": {"r²SCAN+rVV10": 4.62, "PBEsol": 4.89, "rev-vdW-DF2": 4.37, "HSE06+D3(BJ)": 4.14}, "binding against two clusters, of 3 and 3 atoms": {"r²SCAN+rVV10": 5.25, "PBEsol": 5.51, "rev-vdW-DF2": 5.2}}, "agreement_on_the_sign": {"heaped less flat, for the whole cluster (positive if flat is lower)": "all 4 methods agree", "binding per atom, against lone adatoms": "all 4 methods agree"}, "structures_in_r²SCAN+rVV10": {"surface_cell_ang": [[12.69, 0.0], [6.34, 10.99]], "flat": {"shape": "planar", "raised_atoms": 0, "distances_between_neighbours_ang": [2.13, 2.14, 2.39, 2.39, 2.42, 2.52, 2.54, 2.74, 2.74], "each_atom's_nearest_in_the_slab_ang": ["S 2.38", "S 2.43", "S 2.39", "S 2.50", "S 2.42", "S 2.52"], "heights_over_the_clean_slab's_highest_atom_but_H_ang": [2.3, 2.37, 2.32, 2.37, 2.36, 2.37], "largest_move_of_a_slab_atom_but_H_ang": 0.09, "bader_charge_e": 1.56, "atoms'_Hirshfeld_moments_muB": [0.1, 0.7, 0.8, -0.4, 0.7, -0.4], "moment_of_the_cell_muB": 2.0, "highest_filled_and_lowest_empty_level_on_the_mesh_from_the_vacuum_eV": [-4.25, -3.98], "binding_within_the_cluster_lifted_off_and_frozen_eV": 13.07, "binding_of_that_frozen_cluster_to_the_slab_eV": 5.08, "distance_to_its_periodic_image_ang": 7.6, "atoms_from_its_middle_ang": ["Mo 0.31 0.56 -0.05", "Mo 1.64 -1.84 0.02", "Mo -0.87 -1.52 -0.03", "Mo 2.67 0.03 0.02", "Mo -2.43 0.47 0.01", "Mo -1.32 2.30 0.02"], "nearest_slab_atoms_ang": ["S 0.31 0.56 -2.43", "S -1.27 -2.19 -2.29", "S -2.91 0.53 -2.36", "S 1.90 -2.24 -2.36", "S 3.42 0.49 -2.32", "S -1.29 3.23 -2.31"]}, "heaped": {"shape": "three-dimensional", "raised_atoms": 3, "distances_between_neighbours_ang": [2.37, 2.37, 2.38, 2.53, 2.54, 2.56, 2.56, 2.57, 2.57, 2.66, 2.68], "each_atom's_nearest_in_the_slab_ang": ["S 2.28, S 2.50, S 2.50", "S 2.29, S 2.53, S 2.54", "S 4.04", "S 4.02", "S 4.02", "S 2.29, S 2.53, S 2.54"], "heights_over_the_clean_slab's_highest_atom_but_H_ang": [1.55, 1.58, 3.68, 3.66, 3.65, 1.58], "largest_move_of_a_slab_atom_but_H_ang": 0.12, "bader_charge_e": 1.74, "atoms'_Hirshfeld_moments_muB": [0.3, 0.5, 0.0, 0.1, 0.1, 0.5], "moment_of_the_cell_muB": 2.0, "highest_filled_and_lowest_empty_level_on_the_mesh_from_the_vacuum_eV": [-3.62, -3.37], "binding_within_the_cluster_lifted_off_and_frozen_eV": 13.86, "binding_of_that_frozen_cluster_to_the_slab_eV": 6.77, "distance_to_its_periodic_image_ang": 10.0, "atoms_from_its_middle_ang": ["Mo 1.33 -0.77 -1.07", "Mo -1.33 -0.78 -1.04", "Mo -1.19 0.69 1.06", "Mo 1.18 0.69 1.04", "Mo 0.00 -1.37 1.04", "Mo 0.01 1.55 -1.04"], "nearest_slab_atoms_ang": ["S -0.01 0.01 -2.74", "S 1.59 -2.76 -2.56", "S 3.19 0.01 -2.56", "S -1.59 -2.77 -2.58", "S 1.60 2.77 -2.58", "S -3.20 0.01 -2.57", "S -1.60 2.77 -2.58", "Mo 1.61 -0.93 -4.21", "Mo -1.62 -0.93 -4.22", "Mo -0.01 1.87 -4.22"]}}, "states_in_HSE06+D3(BJ)": {"flat": {"moment_of_the_cell_muB": 2.0, "highest_filled_and_lowest_empty_level_on_the_mesh_from_the_vacuum_eV": [-4.3, -3.72]}, "heaped": {"moment_of_the_cell_muB": 2.0, "highest_filled_and_lowest_empty_level_on_the_mesh_from_the_vacuum_eV": [-3.64, -3.1]}, "clean slab": {"band_edges_from_the_vacuum_on_a_3x3_mesh_through_Gamma_eV": [-6.38, -4.23]}, "D3's_part_of_heaped_less_flat_which_can_jump_with_coordination_eV": 0.81}, "lone_adatom": {"binding_against_the_free_atom_eV": {"r²SCAN+rVV10": 1.16, "HSE06+D3(BJ)": 1.47}, "in_r²SCAN+rVV10": {"each_atom's_nearest_in_the_slab_ang": ["S 2.27, S 2.36, S 2.36"], "heights_over_the_clean_slab's_highest_atom_but_H_ang": [1.3], "largest_move_of_a_slab_atom_but_H_ang": 0.42, "bader_charge_e": 0.91, "atoms'_Hirshfeld_moments_muB": [2.9], "moment_of_the_cell_muB": 4.0, "highest_filled_and_lowest_empty_level_on_the_mesh_from_the_vacuum_eV": [-4.47, -3.86]}}, "free_atom's_unpaired_electrons": {"r²SCAN+rVV10": 6.0, "PBEsol": 6.0, "rev-vdW-DF2": 6.0, "HSE06+D3(BJ)": 6.0}, "bulk_metal_cohesive_energy_eV": {"r²SCAN+rVV10": 5.99, "PBEsol": 7.12, "rev-vdW-DF2": 6.76}, "clean_slab_in_r²SCAN+rVV10": {"band_edges_from_the_vacuum_on_a_3x3_mesh_through_Gamma_eV": [-6.16, -4.39]}, "other_runs": "Those of the lone adatom, the clean slab and the other references are in this pair's record of two atoms, and each smaller cluster's in its own.", "notes_on_the_results": {"doubts": ["With 2, 4 and 5 Mo a reacted structure lies lower in r²SCAN+rVV10, so the intact ones that the energies use are only metastable."]}, "run_times": ["relaxations with a learned potential, and not DFT, 5 runs (54 atoms): 1 to 21 s each on one shared H100.", "search for a cluster's structures on the learned potential PET-MAD-S v1.6.0 (54 atoms): 617 s on 8 vCPUs (AMD EPYC).", "search for a cluster's structures on the learned potential PET-OMat-S v1.0.0 (54 atoms): 315 s on 8 vCPUs (AMD EPYC).", "r²SCAN+rVV10 points of a first look at a cluster, in the DFT code, 12 runs (54 atoms): 234 to 682 s each on 8 vCPUs (AMD EPYC).", "r²SCAN+rVV10 points of a first look at a cluster (first steps chosen on PET-MAD-S v1.6.0, corrected to them), in the DFT code, 8 runs (54 atoms): 237 to 489 s each on 8 vCPUs (AMD EPYC).", "r²SCAN+rVV10 points of a first look at a cluster (first steps chosen on PET-OMat-S v1.0.0, corrected to them), in the DFT code, 4 runs (54 atoms): 248 to 365 s each on 8 vCPUs (AMD EPYC, Intel Xeon).", "r²SCAN+rVV10 points that relax a cluster, in the DFT code, 4 runs (54 atoms): 197 to 264 s each on 8 vCPUs (AMD EPYC).", "r²SCAN+rVV10 points that relax a cluster (first steps chosen on PET-MAD-S v1.6.0, corrected to them), in the DFT code, 3 runs (54 atoms): 126 to 216 s each on 8 vCPUs (AMD EPYC).", "r²SCAN+rVV10 points that relax a cluster, with the search for lower states, in the DFT code, 2 runs (54 atoms): 381 to 491 s each on 16 vCPUs (AMD EPYC).", "PBEsol points that relax a cluster, with the search for lower states, in the DFT code, 2 runs (54 atoms): 199 to 213 s each on 16 vCPUs (AMD EPYC).", "rev-vdW-DF2 points that relax a cluster, with the search for lower states, in the DFT code, 2 runs (54 atoms): 262 to 390 s each on 16 vCPUs (AMD EPYC, Intel Xeon).", "HSE06+D3(BJ) single point of a cluster on its slab, with the search for lower states, in the DFT code, 2 runs (54 atoms): 42 to 61 s each on one H200.", "r²SCAN+rVV10 single points of a cluster lifted off its slab, with the search for lower states, in the DFT code, 2 runs (6 atoms): 193 to 194 s each on 8 vCPUs (AMD EPYC)."]}